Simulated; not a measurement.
{"material": "Fm-3m Co₂MnSi(110) on F-43m SiGe(110)", "family": "metals on semiconductors and insulators", "design": {"substrate": "SiGe", "film": "Co2MnSi", "fit": 1}, "method": "One abrupt interface between two stoichiometric slabs in vacuum, at 0 K, with the film strained to the substrate. Indices are on the axes of each space group's standard setting. Each crystal was relaxed beforehand in r²SCAN+rVV10 in VASP. The learned potential PET-MAD ranked its faces and endings, and with D3 chose the arrangement, and but for magnetic metals and some other magnets set the film's thinning and inner displacements and each slab's far face, which DFT holds as they are. r²SCAN+rVV10 in our DFT code (PAW, 480 eV, dipole correction) relaxed up to 6 Å on each side of the interface, and the same atoms of each slab alone, for up to three pairs of endings. The values are those of the pair with the highest work of separation less the cost of its two cuts, which is the potential's less what the bare slabs gain in DFT. Band edges are those of the unstrained bulk crystals in HSE06, plus any spin–orbit shift from r²SCAN in VASP, lined up by the atoms' potentials in each slab's middle, and followed to the interface along any field there.", "check_against_measurements": {"summary": "The barriers were compared with published measurements on 249 pairs, whatever face was measured and with a pair's two barriers related by its measured gap, and were 0.45 eV off for electrons and 0.53 for holes (root mean square), with the largest misses on wide gaps. Their differences between two substrates under one metal beat predicting none, though for electrons only narrowly without the gaps of over 5 eV, but those between two metals on one substrate didn't: they were 0.44 eV off against 0.38, though 70% of those measured at 0.2 eV or more had the right sign. The works were compared with those of 62 pairs, mostly from liquid drops on ceramics or glass and then raised by 28% (the median by which the solid metals' calculated surface energies exceed their liquids' measured surface tensions), and were 0.76 J/m² too high on average, most of all on nitrides, SiC and diamond, and their differences were worse than predicting none (1.04 against 0.54 J/m²). The dipole is unchecked. Where two metals' barriers were calculated to differ by 0.65 eV or more, the measured difference was typically a third of that, so a ranking of metals is the calculation's, and may not hold in real contacts. The 25 electron barriers that were calculated at 0.6 eV or less, with 1.5 eV or more for holes, were 0.5 eV too low on average. About a fifth of the library was added after this comparison: most of its magnets, ordered alloys and semimetals, every crystal of over 24 atoms, and those with Pr, Nd or a noble gas. Eleven electron barriers with those metals, seven of them Cr's, were then 0.77 eV off, or 0.43 without Cr on BN, which was 2.2 eV too low. Three more were stopped unfinished.", "properties": {"electron barrier": {"bar": "missed, with an error in a change of substrate of 0.63 eV, against a bar of 0.40 and 1.31 for predicting no change", "least_change_taken_as_resolved": "0.65 eV"}, "hole barrier": {"bar": "missed, with an error in a change of substrate of 0.80 eV, against a bar of 0.40 and 1.71 for predicting no change", "least_change_taken_as_resolved": "0.8 eV"}}, "failed": {"a barrier's change between two metals on one substrate": "an error of 0.44 eV, against a bar of 0.40 and 0.38 for predicting no change", "work of separation": "an error in a change of 1.04 J/m², against a bar of 0.45 and 0.54 for predicting no change"}}, "known_limit": "Against measurements of liquid metals on crystals with a gap, this method's works of separation did worse than predicting no change. They are those of ideal, clean faces, and can be many times the measured ones, above all on diamond, SiC and nitrides. Our DFT code often warns that a k-mesh, which is shifted off Γ, lacks the crystal's symmetry. For 107 bulk crystals with that warning, the HSE06 gaps were within 0.1 eV of VASP's. Its effect on the slabs is untested.", "warnings": ["Nothing tests how far the two crystals would react in time, or whether this interface could be grown. Other faces, endings or oxygen contents can give very different values."], "caution": "Some of these results are doubtful; see the notes after them.", "substrate": {"formula": "SiGe", "space_group": "F-43m", "lattice_lengths_A": [5.53, 5.53, 5.53], "face": "(110)", "cells_in_the_ending": 1, "outer_planes_before_relaxing": "SiGe, SiGe at 2.0 Å", "on_the_relaxed_bare_face": "each element's outermost atom lies at a depth of 0.0 Å for Ge and 0.8 Å for Si", "hse06_gap_eV": 1.01, "r2scan_rvv10_gap_without_spin_orbit_coupling_eV": 0.72, "spin_orbit_coupling_included": true, "bare_ionisation_energy_eV": 5.18, "bare_electron_affinity_eV": 4.17}, "film": {"formula": "Co2MnSi", "space_group": "Fm-3m", "lattice_lengths_A": [5.573, 5.573, 5.573], "face": "(110)", "cells_in_the_ending": 1, "outer_planes_before_relaxing": "Co₂MnSi, Co₂MnSi at 2.0 Å", "on_the_relaxed_bare_face": "each element's outermost atom lies at a depth of 0.0 Å for Mn, 0.1 Å for Co and 0.2 Å for Si", "note": "The lattice lengths are the unstrained crystal's, and the bare levels the strained film's.", "bare_work_function_eV": 4.78}, "fit": "1 cell of Co₂MnSi(110) on 1 of SiGe(110), with [1-10] along [1-10], in 21.6 Å² and 50 atoms; the film is strained by −0.8% and −0.8% in the plane and +0.8% along its normal", "values": {"electron_barrier_eV": 0.62, "hole_barrier_eV": 0.39, "work_of_separation_J_per_m2": 3.31, "shortest_distance_across_A": 2.22, "interface_dipole_eV": -0.01}, "standard_errors": {}, "definitions": {"electron_barrier_eV": "The substrate's conduction edge less the Fermi level.", "hole_barrier_eV": "The Fermi level less the substrate's valence edge.", "work_of_separation_J_per_m2": "The energy to part the interface into two relaxed slabs, with the film still strained.", "shortest_distance_across_A": "The shortest distance between an atom of the substrate and one of the film.", "interface_dipole_eV": "How far joining raises the film's levels against the substrate's, from where a common vacuum level puts them."}, "search": ["the learned potential PET-MAD, with D3's dispersion, relaxed 32 placings, and has a work of separation of 3.14 J/m² for this one", "SiGe ends, before relaxing and in one cell of its face, in SiGe, SiGe at 2.0 Å", "Co₂MnSi ends, before relaxing and in one cell of its face, in Co₂MnSi, Co₂MnSi at 2.0 Å", "the far face of SiGe, away from the interface, is capped with hydrogen, which the count of atoms includes", "the potential has no spin, and was given Ni in place of Co", "in the search, ferromagnetic Co₂MnSi kept its bulk's structure throughout"], "other_endings": [], "bonding": "shortest distance across 2.22 Å (Co–Si, the film's atom first); contacts within 1.17 times their covalent radii and 0.7 Å of both atoms' shortest: Co–Si 9.2 per nm² at 2.22–2.37 Å, Mn–Ge 4.6 per nm² at 2.45 Å, Si–Ge 4.6 per nm² at 2.54 Å, Mn–Si 9.2 per nm² at 2.60–2.61 Å, Co–Ge 9.2 per nm² at 2.72–2.74 Å", "structure": {"cell_A": [[3.911, 0.0, 0.0], [0.0, 5.53, 0.0], [0.0, 0.0, 48.0]], "symbols": "Ge Si Ge Si Ge Si Ge Si Ge Si Ge Si Ge Si Ge Si Ge Si Ge Si Ge Si Ge Si H H Co Co Mn Si Co Co Mn Si Co Co Mn Si Co Co Mn Si Co Co Mn Si Co Co Mn Si", "substrate_atoms": 26, "positions_from_the_learned_potential_A": [[1.96, 2.75, 7.96], [0.01, 1.4, 7.95], [0.01, 0.0, 9.88], [1.96, 4.15, 9.88], [1.96, 2.77, 11.84], [0.0, 1.38, 11.83], [0.0, 0.0, 13.79], [1.96, 4.15, 13.79], [1.96, 2.77, 15.75], [0.0, 1.38, 15.75], [0.0, 5.53, 17.7], [1.96, 4.15, 17.7], [1.96, 2.77, 19.66], [0.0, 1.38, 19.66], [0.0, 0.0, 21.61], [1.96, 4.15, 21.61], [1.96, 2.77, 23.57], [0.0, 1.38, 23.57], [3.91, 5.52, 25.51], [1.95, 4.14, 25.53], [1.95, 2.77, 27.5], [3.9, 1.4, 27.45], [0.1, 5.53, 29.34], [1.99, 4.04, 29.54], [1.96, 3.64, 6.71], [0.01, 0.52, 6.74], [3.49, 0.08, 41.29], [3.49, 2.85, 41.29], [1.54, 1.47, 41.29], [1.54, 4.23, 41.29], [1.54, 2.85, 39.3], [1.54, 0.08, 39.3], [3.49, 4.23, 39.3], [3.49, 1.47, 39.3], [3.49, 0.08, 37.32], [3.49, 2.85, 37.32], [1.54, 1.47, 37.32], [1.54, 4.23, 37.32], [1.54, 2.85, 35.33], [1.54, 0.08, 35.33], [3.49, 4.23, 35.33], [3.49, 1.47, 35.33], [3.49, 0.08, 33.34], [3.49, 2.85, 33.34], [1.54, 1.47, 33.34], [1.54, 4.23, 33.34], [1.54, 2.85, 31.36], [1.54, 0.08, 31.36], [3.49, 4.23, 31.36], [3.49, 1.47, 31.36]], "relaxed_positions_A": [[1.96, 2.75, 7.96], [0.01, 1.4, 7.95], [0.01, 0.0, 9.88], [1.96, 4.15, 9.88], [1.96, 2.77, 11.84], [0.0, 1.38, 11.83], [0.0, 0.0, 13.79], [1.96, 4.15, 13.79], [1.96, 2.77, 15.75], [0.0, 1.38, 15.75], [0.0, 5.53, 17.7], [1.96, 4.15, 17.7], [1.96, 2.77, 19.66], [0.0, 1.38, 19.66], [0.0, 0.0, 21.61], [1.96, 4.15, 21.61], [1.96, 2.77, 23.57], [0.0, 1.38, 23.57], [3.91, 5.52, 25.51], [1.95, 4.15, 25.53], [1.94, 2.77, 27.49], [3.89, 1.39, 27.45], [-0.03, 5.53, 29.38], [1.92, 3.88, 29.6], [1.96, 3.64, 6.71], [0.01, 0.52, 6.74], [3.84, -0.05, 41.3], [3.84, 2.72, 41.3], [1.89, 1.33, 41.3], [1.89, 4.1, 41.3], [1.89, 2.72, 39.32], [1.89, -0.05, 39.32], [3.84, 4.1, 39.32], [3.84, 1.33, 39.32], [3.84, -0.05, 37.33], [3.84, 2.72, 37.33], [1.89, 1.33, 37.33], [1.89, 4.1, 37.33], [1.9, 2.71, 35.35], [1.9, -0.06, 35.35], [3.85, 4.1, 35.36], [3.86, 1.33, 35.35], [3.86, -0.06, 33.35], [3.86, 2.74, 33.41], [1.91, 1.31, 33.38], [1.91, 4.12, 33.35], [1.91, 2.7, 31.48], [1.91, 0.02, 31.28], [3.87, 4.03, 31.32], [3.86, 1.42, 31.48]], "largest_force_eV_per_A": 0.057}, "notes_on_the_results": {"warnings": ["Alone, the slab of SiGe has states deep in its gap, as a face that isn't fully reconstructed does. Its bare levels, the dipole and the work may therefore be far from a real surface's, and so may the line-up where the crystals hardly bond."]}, "run_times": ["structure search with the learned potential PET-MAD and D3 (50 atoms): 105 s on 16 vCPUs (AMD EPYC).", "r²SCAN+rVV10 potentials and edges of a bulk crystal in our DFT code (2 atoms): 3 s on 16 vCPUs (AMD EPYC).", "HSE06 band edges of a bulk crystal in our DFT code (2 atoms): 4 s on 16 vCPUs (AMD EPYC).", "r²SCAN+rVV10 relaxation of a slab in our DFT code, 3 runs (24 to 50 atoms): 28 to 448 s each on 16 vCPUs (AMD EPYC).", "r²SCAN+rVV10 single point of a slab in our DFT code, 3 runs (24 to 50 atoms): 24 to 196 s each on 16 vCPUs (AMD EPYC)."]}